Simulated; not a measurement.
{"series": "Reactions with HF in the gas: protolysis, by its H–F, at a precursor's CH3O", "what_changes": "the precursor, which may be a fragment of one or the product of its earlier exchanges, and may never have been made", "about": "These values are gathered from the members' own records, and the series may have further members that aren't given here. A pair of members is compared in the methods that have both. The methods disagree on it if two put it in opposite orders, each by more than any stated margin, and it's otherwise too close to tell if one is within that margin. Signs are counted likewise. A percentage is null where the mean size is within the margin. Agreement between methods doesn't show that they're right.", "quantities": [{"quantity": "the reaction's enthalpy at 298 K, in kJ/mol", "methods_and_checks": ["Single points in def2-TZVPD in PySCF, on ωB97X-D3(BJ) structures (or in a few cases ωB97X-V's) that the learned potential OrbMol-v2 proposed, with harmonic thermal terms. Each is one reaction of free molecules in the gas, which was listed by rule, and the pair may react faster in another way. Against measurements on small molecules, ωB97M-V missed three of our five marks. Its reaction enthalpies are off by 7 kJ/mol on average (8%) in 27 cases with no transition metal, which passed, and by 20 (24%) in 14 with one, which missed. Its 16 rates of abstraction are off threefold on average, which passed. Its 12 other rates are off twentyfold, and their changes between like cases by 106%, which missed. The worst are its only two of transition metals: Ti(NMe2)4 with NH3 is ten million times too slow, for no known reason, and Fe(CO)4 with H2, which changes spin, 20,000 times too fast. Its 20 activation energies are off by 7 kJ/mol (42%), which missed. In that order CCSD(T), which lacks that Ti case, is off by 6%, 16%, elevenfold, eightfold and 21%. Four more cases have no calculated rate. Nearly all the rates are of silanes and germanes, and none is of Mo, W, Ru, Rh or Ir, nor of an exchange between centres, a silylation, an addition to an oxo or a transfer of O."], "members": [{"member": "Hf(CH3O)3F + HF → Hf(CH3O)2F2 + CH3OH", "ωB97M-V": -43.7, "PW6B95-D3(BJ)": -42.3, "PBE0-D3(BJ)": -42.4, "r²SCAN-D4": -46.6}, {"member": "SiF(OCH3)3 + HF → SiF2(OCH3)2 + CH3OH", "ωB97M-V": -33.2, "PW6B95-D3(BJ)": -35.4, "PBE0-D3(BJ)": -33.3, "r²SCAN-D4": -36.8}], "agreement": {"margin": 4.0, "all methods": {"on_each_member's_sign": {"agree": 2, "disagree": 0}, "on_each_pair's_order": {"agree": 1, "disagree": 0}}, "PW6B95-D3(BJ) against ωB97M-V": {"on_each_member's_sign": {"agree": 2, "disagree": 0}, "on_each_pair's_order": {"agree": 1, "disagree": 0}, "mean_difference": -0.4, "mean_absolute_difference_as_percent_of_the_mean_size": 4.7, "mean_absolute_difference_in_changes_between_members_as_percent_of_their_mean_size": 34.3}, "PBE0-D3(BJ) against ωB97M-V": {"on_each_member's_sign": {"agree": 2, "disagree": 0}, "on_each_pair's_order": {"agree": 1, "disagree": 0}, "mean_difference": 0.6, "mean_absolute_difference_as_percent_of_the_mean_size": 1.8, "mean_absolute_difference_in_changes_between_members_as_percent_of_their_mean_size": 13.3}, "r²SCAN-D4 against ωB97M-V": {"on_each_member's_sign": {"agree": 2, "disagree": 0}, "on_each_pair's_order": {"agree": 1, "disagree": 0}, "mean_difference": -3.25, "mean_absolute_difference_as_percent_of_the_mean_size": 8.5, "mean_absolute_difference_in_changes_between_members_as_percent_of_their_mean_size": 6.7}}}]}